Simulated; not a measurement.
{"title": "Electromigration barriers: the Al vacancy in Pt2Al3", "crystal": {"formula": "Pt2Al3", "structure": "space group P-3m1", "space group": "P-3m1 (164)", "r²SCAN conventional cell's edges in Å, and its angles": [4.212, 4.212, 5.192, 90.0, 90.0, 120.0]}, "method": "Plane-wave PAW DFT in our DFT code, in a periodic cell of 135 sites, at the perfect crystal's lattice at 0 K, with no spin–orbit coupling or zero-point energy. The learned potential PET-MAD proposed the starting structures, and gives none of the values. Structures and vibrations are r²SCAN's, without spin, with 0.25 eV of Gaussian smearing and k-points about 0.25 Å⁻¹ apart. Energies are single points on an interpolated mesh that is three times as fine, extrapolated from 0.15 eV of smearing to none, each with a search for lower electronic and magnetic states at 0.40 Å⁻¹. PBEsol and RPBE take those structures, scaled to their own volumes of the crystal. The smooth cutoff's middle is 570 eV in r²SCAN and 360 eV in the others. Each energy is corrected to zero pressure, by r²SCAN's stress and bulk modulus.", "lab_check": "This method missed its lab check. The main method differed from the measured values of 12 energies of vacancies' formation and migration by 12% on average; 5 elements' activation energies of self-diffusion by 3% on average; 5 elements' diffusion coefficients at high temperatures by a factor of 6.9 on average (all too low); 7 tracers' activation energies in compounds by 27% on average (5 too high); and 4 tracers' diffusion coefficients in compounds by a factor of 110 on average (all too low). Those are in Al, Co, Cu, Mo, MoSi2, Ni2Si, Ni3Al, NiAl, TiAl and W, and we found no firm value for Ru, Rh or Ir. Only the compounds' tracers were outside our limits. Compounds were taken as exactly stoichiometric, though a slight excess of one element can move their energies by more than these misses.", "our_tests": "In r²SCAN, in five or six crystals of high symmetry, cells of over twice the size moved 24 single defects' formation energies by 2% on average (0.13 eV at most), and 10 vacancies' barriers by 2% (0.08 eV). One of those cells' 9 searches for an interstitial missed its lowest form, by 0.2 eV. Denser k-points moved such energies by under 1% on average, and prefactors by up to threefold. A second search, on another potential, repeated 20 of 20 defects' barriers, and VASP's single points differed on 13 by under 1% on average (0.04 eV at most). A search can still miss a lower form or route. ", "about": "As this defect travels it carries 1 Al atom the other way. A migration barrier is the highest saddle of the lowest route found on which the defect advances without end, over the lowest form that has the same atoms, which needn't lie on that route. How much it carries depends on its number too, so the activation energy adds its formation energy, with atoms taken from or given to the bulk. That is an effective energy at 300 °C, with the chemical potentials that the bulk's single defects set at the exact composition. Rates are from classical harmonic transition-state theory, with the forms in equilibrium with each other, and are poor for barriers under about 0.15 eV. All methods use r²SCAN's vibrations of all the free atoms, in which any mode under 1.0 THz counts as that, but for a saddle's unstable one. Diffusion is that of a walk on the listed hops. A hop with no prefactor of its own takes that of r²SCAN's limiting one, and a form with no vibrations of its own takes the entropy of r²SCAN's lowest. The walk's count of parallel paths can be threefold off. The temperatures stand for a working chip, an accelerated test and the hottest step in making its wiring, at zero pressure. The current's force isn't calculated here. Lengths are in Å, volumes in Å³, charges in e and moments in μB. Directions have three indices. Bader charges are rough, and are left out where the program found their basins unstable.", "search": {"about": "The potential tried hops of near atoms of either element into an empty site, and of two in a chain where one alone fell back. The defect had to stay within about 5 Å across, with at most three further misplaced atoms or empty sites. It sought no saddle over 7 eV. r²SCAN screened the likely hops by single points, and refined the lowest routes by climbing-image elastic bands.", "on the potential": {"forms": 15, "elastic bands": 36}, "in r²SCAN": {"single points": 7, "relaxations": 2, "elastic bands": 2}}, "effective formation energy of its lowest form, eV": {"r²SCAN": 1.72, "PBEsol": 1.83, "RPBE": 1.46, "spread": "0.37 eV, or 22% of their mean size"}, "supercell": [[12.636, 0.0, 0.0], [-6.318, 10.9431, 0.0], [0.0, 0.0, 15.5747]], "perfect crystal, in r²SCAN": {"Al": {"mean Bader charge": 2.13, "mean Bader volume": 5.7}, "Pt": {"mean Bader charge": -3.2, "mean Bader volume": 31.3}}, "forms, with energies over each method's lowest": [{"form": 1, "energy, eV": {"r²SCAN": 0.0, "PBEsol": 0.0, "RPBE": 0.0}, "in r²SCAN": {"parts": [{"part": "Al vacancy", "site's multiplicity and symmetry": "1, -3m.", "neighbours": {"Pt": "6 at 2.58", "Al": "6 at 2.98"}, "neighbours in the perfect cell": {"Pt": "6 at 2.58", "Al": "6 at 3.04"}, "neighbours' mean Bader charges": {"Pt": -2.94, "Al": 2.09}}], "structure": {"elements, in order": "Al80Pt54", "positions": [[0.0001, 2.4258, 3.3494], [2.0508, 1.1839, 1.8021], [0.0, 0.0001, 5.1986], [0.0, 2.4326, 8.553], [2.1066, 1.2163, 7.0218], [-0.0001, -0.0001, 10.3761], [-0.0001, 2.3677, 13.7728], [2.1009, 1.213, 12.2252], [-2.101, 3.6391, 0.0], [-2.1002, 6.083, 3.3534], [0.0001, 4.8282, 1.8185], [-2.1054, 3.6461, 5.1843], [-2.1051, 6.0801, 8.5515], [-0.0001, 4.8626, 7.0214], [-2.1049, 3.6461, 10.3907], [-2.1031, 6.081, 13.7368], [0.0002, 4.8446, 12.2175], [-4.2171, 7.3039, 0.0003], [-4.2169, 9.7302, 3.3492], [-2.1366, 8.529, 1.8184], [-4.213, 7.2971, 5.1841], [-4.2114, 9.727, 8.5529], [-2.1068, 8.5119, 7.0213], [-4.2126, 7.2969, 10.3905], [-4.2672, 9.7591, 13.7721], [-2.1222, 8.5205, 12.2174], [4.2021, 0.0, -0.0001], [4.1956, 2.4224, 3.3573], [6.318, 1.2191, 1.8381], [4.2101, 0.0, 5.1842], [4.2111, 2.4312, 8.5534], [6.318, 1.2171, 7.0233], [4.2102, -0.0002, 10.3904], [4.1814, 2.4141, 13.7562], [6.3182, 1.2229, 12.2214], [2.1013, 3.6391, -0.0002], [2.1002, 6.083, 3.3536], [4.2144, 4.8621, 1.8382], [2.1053, 3.6462, 5.1843], [2.105, 6.0801, 8.5514], [4.213, 4.8631, 7.0234], [2.105, 3.6463, 10.3899], [2.1035, 6.081, 13.7365], [4.2178, 4.8603, 12.2211], [0.0, 7.2955, 0.0204], [0.0001, 9.7203, 3.3535], [2.1365, 8.5289, 1.8186], [0.0002, 7.2954, 5.1878], [0.0, 9.7264, 8.5515], [2.107, 8.512, 7.0215], [0.0, 7.2956, 10.3998], [-0.0001, 9.7242, 13.7366], [2.1224, 8.5206, 12.2176], [8.4342, -0.0002, 0.0004], [8.4403, 2.4223, 3.3573], [10.5853, 1.1838, 1.8025], [8.4259, 0.0002, 5.1844], [8.4249, 2.4313, 8.5535], [10.5295, 1.2163, 7.0219], [8.4259, 0.0, 10.3907], [8.455, 2.414, 13.7565], [10.5352, 1.2128, 12.2257], [6.3179, 3.6476, -0.0207], [6.3179, 6.0988, 3.3571], [8.4213, 4.862, 1.8383], [6.318, 3.6478, 5.1749], [6.3181, 6.0806, 8.5535], [8.4232, 4.8632, 7.0233], [6.3181, 3.6478, 10.3873], [6.318, 6.115, 13.7562], [8.4183, 4.8601, 12.2214], [4.2171, 7.3042, 0.0004], [4.217, 9.73, 3.3495], [6.3183, 8.5758, 1.8017], [4.2131, 7.297, 5.1846], [4.2114, 9.727, 8.553], [6.318, 8.5107, 7.0217], [4.2126, 7.2969, 10.3901], [4.2672, 9.7592, 13.7727], [6.3178, 8.5172, 12.2249], [0.0001, 2.4344, 0.8605], [2.1022, 1.2138, 4.321], [0.0, 2.4323, 6.0553], [2.1064, 1.2161, 9.5195], [0.0001, 2.4272, 11.254], [2.1081, 1.2168, 14.7143], [-2.1083, 6.0782, 0.8679], [0.0, 4.8623, 4.323], [-2.1045, 6.0804, 6.0576], [0.0, 4.863, 9.5162], [-2.1079, 6.0781, 11.2435], [0.0002, 4.8815, 14.6967], [-4.2091, 9.7259, 0.8601], [-2.1069, 8.5119, 4.3232], [-4.2117, 9.7271, 6.0552], [-2.1065, 8.5117, 9.5161], [-4.2158, 9.7291, 11.2538], [-2.0906, 8.5022, 14.6964], [4.2274, 2.4408, 0.878], [6.3179, 1.2133, 4.3313], [4.2115, 2.4315, 6.0585], [6.3179, 1.2178, 9.5172], [4.2109, 2.4312, 11.2517], [6.3183, 1.2132, 14.707], [2.1085, 6.0782, 0.8679], [4.2099, 4.8651, 4.3315], [2.1045, 6.0804, 6.0578], [4.2135, 4.8626, 9.5171], [2.108, 6.0782, 11.2432], [4.2097, 4.8652, 14.7067], [-0.0001, 9.73, 0.8677], [2.1073, 8.5119, 4.3233], [0.0001, 9.7256, 6.0577], [2.1066, 8.5117, 9.5162], [0.0001, 9.7299, 11.2434], [2.0905, 8.5023, 14.6967], [8.4084, 2.4409, 0.8784], [10.5338, 1.2138, 4.3209], [8.4246, 2.4315, 6.0586], [10.5297, 1.2161, 9.5197], [8.4252, 2.4312, 11.2518], [10.5278, 1.2173, 14.7148], [6.3178, 6.0615, 0.878], [8.426, 4.865, 4.3314], [6.318, 6.0803, 6.0587], [8.4227, 4.8628, 9.5172], [6.3181, 6.0809, 11.2516], [8.4263, 4.865, 14.707], [4.2095, 9.7258, 0.8605], [6.318, 8.5159, 4.3207], [4.2117, 9.7272, 6.0553], [6.318, 8.511, 9.5193], [4.2158, 9.7292, 11.2538], [6.3184, 8.5087, 14.714]]}}}, {"form": 2, "energy, eV": {"r²SCAN": 0.44, "PBEsol": 0.35, "RPBE": 0.39}, "in r²SCAN": {"parts": [{"part": "Al vacancy", "site's multiplicity and symmetry": "2, 3m."}]}}], "hops, with energies likewise": [{"hop": 1, "from form": 2, "to form": 2, "moves": ["Al goes 2.5 Å along about ⟨-111⟩, from Al's site to Al's site"], "saddle, eV": {"r²SCAN": 1.25, "PBEsol": 1.09, "RPBE": 1.09}, "r²SCAN Vineyard prefactor from form 1, THz": 13.0}, {"hop": 2, "from form": 1, "to form": 2, "moves": ["Al goes 2.84 Å along about ⟨211⟩, from Al's site to Al's site"], "saddle, eV": {"r²SCAN": 1.3, "PBEsol": 1.15, "RPBE": 1.13}, "r²SCAN Vineyard prefactor from form 1, THz": 9.8}], "directions": {"in the basal plane": {"the hops in one period of r²SCAN's route, each in some orientation and sense": [1, 1], "limiting hop": {"r²SCAN": 1, "PBEsol": 1, "RPBE": 1}, "migration barrier, eV": {"r²SCAN": 1.25, "PBEsol": 1.09, "RPBE": 1.09, "spread": "0.16 eV, or 14% of their mean size"}, "form 1 isn't on this route, whose barrier from its own lowest form is, in eV": {"r²SCAN": 0.8, "PBEsol": 0.74, "RPBE": 0.7}, "activation energy, with its formation, eV": {"r²SCAN": 2.97, "PBEsol": 2.92, "RPBE": 2.55, "spread": "0.41 eV, or 15% of their mean size"}, "r²SCAN migration volume": 5.7, "rates": {"r²SCAN unstable mode, i THz": 4.3, "r²SCAN Vineyard prefactor from form 1, in the fixed cell, THz": 13.0, "prefactor with thermal expansion, as used, THz": 110.0, "log10 of the passages over one such saddle each way, per second, over the number of defects in the lowest form": {"100 °C": {"r²SCAN": -2.8, "PBEsol": -0.7, "RPBE": -0.7, "spread": 2.1}, "300 °C": {"r²SCAN": 3.0, "PBEsol": 4.4, "RPBE": 4.5, "spread": 1.5}, "400 °C": {"r²SCAN": 4.7, "PBEsol": 5.8, "RPBE": 5.9, "spread": 1.2}}}, "log10 of the defect's own diffusion coefficient at 300 °C, in cm²/s": {"r²SCAN": -11.9, "PBEsol": -10.6, "RPBE": -10.5}, "limiting saddle, in r²SCAN": {"moving atoms": [{"element": "Al", "off the straight line": 0.0, "neighbours": {"Pt": "2 at 2.31", "Al": "4 at 3.23"}, "Bader charge": 1.97, "Bader volume": 9.0}], "structure": {"elements, in order": "Al80Pt54", "positions": [[0.0289, 0.0125, 0.0402], [1.0533, 1.8244, 2.5958], [-0.0037, 0.0313, 5.1514], [-0.0072, 2.4359, 8.5363], [2.0941, 1.2228, 7.0621], [-0.0008, -0.0013, 10.3832], [0.0119, 2.4249, 13.7042], [2.1131, 1.2117, 12.23], [-2.1522, 3.6743, -0.0367], [-2.0917, 6.0757, 3.3558], [-0.0224, 4.7835, 1.8607], [-2.0551, 3.6183, 5.0689], [-2.1055, 6.0753, 8.5487], [-0.005, 4.8539, 7.0135], [-2.1074, 3.6485, 10.3855], [-2.1055, 6.0953, 13.7411], [-0.0044, 4.871, 12.2085], [-4.2183, 7.3035, -0.0008], [-4.1897, 9.8074, 3.3308], [-2.1204, 8.5151, 1.8358], [-4.2094, 7.3003, 5.1827], [-4.2076, 9.7198, 8.5578], [-2.1066, 8.4955, 7.0251], [-4.2131, 7.2964, 10.3838], [-4.2071, 9.7369, 13.7528], [-2.1065, 8.5155, 12.2176], [4.1611, 0.0294, 0.1226], [4.1539, 2.3724, 3.3309], [6.3075, 1.2264, 1.8358], [4.2581, -0.0267, 5.2283], [4.2206, 2.4317, 8.5578], [6.3314, 1.2243, 7.0252], [4.2133, -0.0008, 10.3808], [4.2061, 2.4227, 13.7528], [6.3141, 1.2142, 12.2176], [2.1096, 3.6164, 0.04], [2.0962, 6.0698, 3.3505], [4.2085, 4.8502, 1.8411], [2.0771, 3.6352, 5.1516], [2.1066, 6.0748, 8.5507], [4.2193, 4.8567, 7.0253], [2.1067, 3.649, 10.3832], [2.0963, 6.0823, 13.741], [4.2076, 4.8618, 12.2156], [-0.0026, 7.2906, 0.0088], [0.0041, 9.7248, 3.3563], [2.109, 8.5096, 1.8274], [0.0063, 7.2873, 5.1923], [0.004, 9.7249, 8.5511], [2.1223, 8.5019, 7.0258], [0.0011, 7.2944, 10.3826], [-0.0096, 9.7327, 13.7477], [2.1036, 8.5127, 12.2197], [8.4269, 0.0047, 0.0089], [8.4345, 2.4212, 3.3558], [10.5883, 1.2754, 1.8608], [8.4342, -0.0014, 5.1924], [8.4279, 2.4335, 8.5487], [10.5359, 1.225, 7.0135], [8.4254, -0.0004, 10.3826], [8.4106, 2.4234, 13.7412], [10.5214, 1.2159, 12.2085], [6.3078, 3.6491, -0.0007], [6.315, 6.0812, 3.3642], [8.4199, 4.866, 1.8353], [6.3151, 3.643, 5.1827], [6.3204, 6.0781, 8.5466], [8.4336, 4.8581, 7.0186], [6.3166, 3.6481, 10.3838], [6.3017, 6.0889, 13.7405], [8.42, 4.8659, 12.2152], [4.2034, 7.3004, 0.0081], [4.2155, 9.7406, 3.3505], [6.3278, 8.521, 1.8411], [4.2207, 7.2904, 5.1835], [4.2164, 9.729, 8.5507], [6.3277, 8.5085, 7.0253], [4.212, 7.2954, 10.3832], [4.2048, 9.7342, 13.741], [6.3174, 8.516, 12.2156], [-0.0848, 2.4808, 0.6965], [2.1908, 1.1669, 4.4951], [-0.01, 2.4375, 6.0583], [2.1064, 1.2156, 9.5326], [-0.0005, 2.432, 11.2337], [2.1159, 1.2102, 14.708], [-2.1157, 6.0846, 0.866], [0.0132, 4.9244, 4.3416], [-2.1149, 6.0739, 6.0618], [-0.0016, 4.8643, 9.5133], [-2.1111, 6.0813, 11.2452], [-0.0051, 4.888, 14.6889], [-4.2252, 9.6663, 0.85], [-2.0964, 8.5062, 4.3256], [-4.2069, 9.7029, 6.0774], [-2.101, 8.5095, 9.5211], [-4.2105, 9.7265, 11.253], [-2.0971, 8.5169, 14.7045], [4.2581, 2.4736, 0.85], [6.3272, 1.2101, 4.3256], [4.2357, 2.4395, 6.0774], [6.3221, 1.2124, 9.5211], [4.2134, 2.4308, 11.253], [6.3176, 1.2053, 14.7045], [2.0995, 6.0666, 0.8613], [4.2041, 4.8515, 4.3303], [2.1244, 6.0793, 6.0694], [4.2138, 4.8646, 9.5219], [2.106, 6.0815, 11.2444], [4.2026, 4.8794, 14.6969], [-0.0093, 9.7326, 0.8646], [2.112, 8.5078, 4.3209], [0.0191, 9.7161, 6.0646], [2.1066, 8.5109, 9.5195], [0.0013, 9.7264, 11.249], [2.1005, 8.5145, 14.7129], [8.4147, 2.4376, 0.866], [10.4838, 1.174, 4.3416], [8.4244, 2.4423, 6.0618], [10.5286, 1.2169, 9.5133], [8.4199, 2.4352, 11.2452], [10.5064, 1.2082, 14.6889], [6.312, 6.083, 0.8707], [8.4333, 4.8582, 4.3269], [6.3236, 6.0763, 6.0534], [8.4227, 4.8644, 9.5173], [6.3174, 6.0799, 11.2469], [8.4048, 4.8746, 14.7017], [4.2199, 9.7393, 0.8613], [6.3245, 8.5242, 4.3303], [4.2214, 9.7114, 6.0694], [6.318, 8.5092, 9.5219], [4.2102, 9.7262, 11.2444], [6.2996, 8.5115, 14.6969]]}}}, "along c": {"the hops in one period of r²SCAN's route, each in some orientation and sense": [2, 1, 2], "limiting hop": {"r²SCAN": 2, "PBEsol": 2, "RPBE": 2}, "migration barrier, eV": {"r²SCAN": 1.3, "PBEsol": 1.15, "RPBE": 1.13, "spread": "0.17 eV, or 15% of their mean size"}, "activation energy, with its formation, eV": {"r²SCAN": 3.02, "PBEsol": 2.98, "RPBE": 2.59, "spread": "0.43 eV, or 15% of their mean size"}, "r²SCAN migration volume": 2.5, "rates": {"r²SCAN unstable mode, i THz": 4.4, "r²SCAN Vineyard prefactor from form 1, in the fixed cell, THz": 9.8, "prefactor with thermal expansion, as used, THz": 25.0, "log10 of the passages over one such saddle each way, per second, over the number of defects in the lowest form": {"100 °C": {"r²SCAN": -4.2, "PBEsol": -2.2, "RPBE": -1.9, "spread": 2.3}, "300 °C": {"r²SCAN": 1.9, "PBEsol": 3.2, "RPBE": 3.5, "spread": 1.6}, "400 °C": {"r²SCAN": 3.6, "PBEsol": 4.8, "RPBE": 4.9, "spread": 1.3}}}, "log10 of the defect's own diffusion coefficient at 300 °C, in cm²/s": {"r²SCAN": -12.5, "PBEsol": -11.2, "RPBE": -11.0}, "limiting saddle, in r²SCAN": {"moving atoms": [{"element": "Al", "off the straight line": 0.57, "neighbours": {"Pt": "2 at 2.37, 1 at 2.73", "Al": "2 at 2.90, 2 at 2.99"}, "Bader charge": 1.92, "Bader volume": 8.2}], "structure": {"elements, in order": "Al80Pt54", "positions": [[0.0521, 2.4563, 3.3324], [0.7013, 0.4049, 1.3844], [-0.012, -0.007, 5.1908], [0.0033, 2.4337, 8.5493], [2.0986, 1.2116, 7.0006], [0.0049, 0.0028, 10.3693], [0.0137, 2.3881, 13.7632], [2.1004, 1.2127, 12.2454], [-2.1428, 3.6659, -0.0605], [-2.1084, 6.0781, 3.3619], [0.0042, 4.9055, 1.8356], [-2.1052, 3.6519, 5.181], [-2.1042, 6.0805, 8.5495], [0.002, 4.8615, 7.0218], [-2.1022, 3.6476, 10.3864], [-2.0857, 6.0912, 13.7324], [0.0065, 4.8551, 12.2153], [-4.2146, 7.2544, -0.0604], [-4.1647, 9.7601, 3.3324], [-2.0677, 8.494, 1.8356], [-4.2079, 7.294, 5.181], [-4.2086, 9.7291, 8.5493], [-2.1068, 8.5141, 7.0218], [-4.2102, 7.2987, 10.3864], [-4.243, 9.7609, 13.7632], [-2.1101, 8.5212, 12.2153], [4.1802, 0.0306, 0.0966], [4.0717, 2.3508, 3.2897], [6.3033, 1.23, 1.84], [4.1938, 0.0041, 5.163], [4.2037, 2.427, 8.5422], [6.3118, 1.2198, 7.0172], [4.2121, 0.0019, 10.3848], [4.1712, 2.4083, 13.7638], [6.3138, 1.221, 12.2158], [2.1166, 3.6049, 0.0966], [2.1167, 6.0938, 3.3523], [4.2169, 4.8437, 1.84], [2.1005, 3.6299, 5.1631], [2.1088, 6.0808, 8.5474], [4.2122, 4.8563, 7.0172], [2.1077, 3.6469, 10.3848], [2.1095, 6.0817, 13.7381], [4.2143, 4.8574, 12.2158], [0.0157, 7.3044, -0.0064], [0.0177, 9.7293, 3.3522], [2.1726, 8.5497, 1.8121], [0.0111, 7.3018, 5.1916], [0.0025, 9.7289, 8.5474], [2.1069, 8.5119, 7.0159], [0.0042, 7.2978, 10.3948], [0.0037, 9.7291, 13.7381], [2.1323, 8.5265, 12.2218], [8.4585, -0.0009, -0.0052], [8.4125, 2.4305, 3.3639], [10.508, 1.2582, 1.8211], [8.4228, 0.0093, 5.1814], [8.4216, 2.4337, 8.5505], [10.5231, 1.2194, 7.0203], [8.4272, 0.0013, 10.3856], [8.4428, 2.4025, 13.74], [10.5396, 1.2168, 12.2133], [6.3158, 3.6464, -0.0461], [6.3112, 6.0702, 3.3639], [8.4255, 4.8644, 1.8337], [6.3031, 3.6391, 5.157], [6.3185, 6.0764, 8.5505], [8.4241, 4.8636, 7.0221], [6.3145, 3.6456, 10.3865], [6.3021, 6.1104, 13.74], [8.4208, 4.8617, 12.2121], [4.2285, 7.3257, -0.0053], [4.2433, 9.7453, 3.3614], [6.3437, 8.4711, 1.8211], [4.2195, 7.2897, 5.1815], [4.2141, 9.7284, 8.5487], [6.3176, 8.5035, 7.0203], [4.2147, 7.2975, 10.3856], [4.2729, 9.7624, 13.7653], [6.3236, 8.5192, 12.2133], [-0.094, 2.5641, 0.8211], [2.0552, 1.1865, 4.3403], [-0.0171, 2.438, 6.0578], [2.1076, 1.2168, 9.5132], [0.0071, 2.4306, 11.2515], [2.0918, 1.2077, 14.7528], [-2.1025, 6.0815, 0.868], [0.0067, 4.8753, 4.3303], [-2.1015, 6.0821, 6.0579], [0.0031, 4.8668, 9.5162], [-2.1061, 6.0794, 11.2409], [0.0108, 4.8912, 14.693], [-4.1445, 9.5797, 0.8211], [-2.0925, 8.5113, 4.3303], [-4.2152, 9.7093, 6.0578], [-2.1017, 8.5125, 9.5162], [-4.2095, 9.734, 11.2515], [-2.0767, 8.5069, 14.6929], [4.297, 2.4809, 0.8317], [6.3064, 1.2109, 4.3289], [4.2041, 2.4272, 6.0416], [6.3145, 1.2184, 9.5131], [4.2054, 2.4279, 11.2576], [6.3332, 1.1974, 14.6962], [2.1234, 6.0906, 0.8646], [4.2019, 4.856, 4.3289], [2.1081, 6.0802, 6.0561], [4.2124, 4.8593, 9.5131], [2.1112, 6.0849, 11.2409], [4.2036, 4.886, 14.6963], [0.0183, 9.7367, 0.8645], [2.1215, 8.5203, 4.3126], [0.0017, 9.7286, 6.0561], [2.1088, 8.5129, 9.5108], [0.0073, 9.729, 11.2409], [2.124, 8.5217, 14.7142], [8.3995, 2.4421, 0.8733], [10.5247, 1.2319, 4.3264], [8.4165, 2.4378, 6.0606], [10.5317, 1.2186, 9.5148], [8.4248, 2.4316, 11.2419], [10.5174, 1.2255, 14.6904], [6.3147, 6.0532, 0.8733], [8.4224, 4.8626, 4.3288], [6.3194, 6.07, 6.0606], [8.4253, 4.8643, 9.5155], [6.3182, 6.0803, 11.2419], [8.4169, 4.8595, 14.6947], [4.3368, 9.7993, 0.885], [6.3293, 8.4987, 4.3264], [4.2096, 9.7258, 6.0544], [6.3212, 8.5114, 9.5148], [4.2197, 9.7317, 11.2447], [6.3201, 8.4956, 14.6904]]}}}}, "for reference, copper's vacancy, calculated alike": {"migration barrier, eV": {"r²SCAN": 0.81, "PBEsol": 0.82, "RPBE": 0.69}, "activation energy, with its formation, eV": {"r²SCAN": 1.96, "PBEsol": 2.07, "RPBE": 1.68}}, "run_times": ["r²SCAN relaxation of the crystal, and its stresses in each functional, in our DFT code (5 atoms): 61 s on 16 vCPUs (AMD EPYC).", "r²SCAN relaxation in our DFT code (135 atoms): 9 s on one H200.", "r²SCAN single point, with a search for lower electronic states, in our DFT code (135 atoms): 25 s on one H200.", "PBEsol single point, with a search for lower electronic states, in our DFT code (135 atoms): 12 s on one H200.", "RPBE single point, with a search for lower electronic states, in our DFT code (135 atoms): 14 s on one H200.", "r²SCAN vibrations in our DFT code, 2 runs (135 atoms): 17 to 21 s each on one H200.", "search for forms and paths on a learned potential (134 atoms): 628 s on 16 vCPUs (AMD EPYC).", "r²SCAN single points on proposed structures in our DFT code, 2 runs (134 atoms): 58 to 296 s each on 16 vCPUs (AMD EPYC).", "r²SCAN relaxation in our DFT code, 2 runs (134 atoms): 539 s each on 16 vCPUs (Intel Xeon).", "r²SCAN climbing-image elastic band in our DFT code, 2 runs (134 atoms): 580 to 862 s each on 16 vCPUs (AMD EPYC).", "r²SCAN single point, with a search for lower electronic states, in our DFT code, 4 runs (134 atoms): 334 to 1,248 s each on 16 vCPUs (AMD EPYC, Intel Xeon).", "PBEsol single point, with a search for lower electronic states, in our DFT code, 4 runs (134 atoms): 110 to 150 s each on 16 vCPUs (AMD EPYC).", "RPBE single point, with a search for lower electronic states, in our DFT code, 4 runs (134 atoms): 112 to 358 s each on 16 vCPUs (AMD EPYC, Intel Xeon).", "r²SCAN vibrations, for some of the atoms, in our DFT code, 11 runs (134 atoms): 138 to 237 s each on one H100."]}